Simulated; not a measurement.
{"material": "P6₃/mmc C(0001) on F-43m GaSb(110)", "family": "metals on semiconductors and insulators", "design": {"substrate": "GaSb", "film": "C P6_3/mmc", "fit": 1}, "method": "One abrupt interface between two stoichiometric slabs in vacuum, at 0 K, with the film strained to the substrate. Indices are on the axes of each space group's standard setting. Each crystal was relaxed beforehand in r²SCAN+rVV10 in VASP. The learned potential PET-MAD ranked its faces and endings, and with D3 chose the arrangement, and but for magnetic metals and some other magnets set the film's thinning and inner displacements and each slab's far face, which DFT holds as they are. r²SCAN+rVV10 in our DFT code (PAW, 480 eV, dipole correction) relaxed up to 6 Å on each side of the interface, and the same atoms of each slab alone, for up to three pairs of endings. The values are those of the pair with the highest work of separation less the cost of its two cuts, which is the potential's less what the bare slabs gain in DFT. Band edges are those of the unstrained bulk crystals in HSE06, plus any spin–orbit shift from r²SCAN in VASP, lined up by the atoms' potentials in each slab's middle, and followed to the interface along any field there.", "check_against_measurements": {"summary": "The barriers were compared with published measurements on 249 pairs, whatever face was measured and with a pair's two barriers related by its measured gap, and were 0.45 eV off for electrons and 0.53 for holes (root mean square), with the largest misses on wide gaps. Their differences between two substrates under one metal beat predicting none, though for electrons only narrowly without the gaps of over 5 eV, but those between two metals on one substrate didn't: they were 0.44 eV off against 0.38, though 70% of those measured at 0.2 eV or more had the right sign. The works were compared with those of 62 pairs, mostly from liquid drops on ceramics or glass and then raised by 28% (the median by which the solid metals' calculated surface energies exceed their liquids' measured surface tensions), and were 0.76 J/m² too high on average, most of all on nitrides, SiC and diamond, and their differences were worse than predicting none (1.04 against 0.54 J/m²). The dipole is unchecked. Where two metals' barriers were calculated to differ by 0.65 eV or more, the measured difference was typically a third of that, so a ranking of metals is the calculation's, and may not hold in real contacts. The 25 electron barriers that were calculated at 0.6 eV or less, with 1.5 eV or more for holes, were 0.5 eV too low on average. About a fifth of the library was added after this comparison: most of its magnets, ordered alloys and semimetals, every crystal of over 24 atoms, and those with Pr, Nd or a noble gas. Eleven electron barriers with those metals, seven of them Cr's, were then 0.77 eV off, or 0.43 without Cr on BN, which was 2.2 eV too low. Three more were stopped unfinished.", "properties": {"electron barrier": {"bar": "missed, with an error in a change of substrate of 0.63 eV, against a bar of 0.40 and 1.31 for predicting no change", "least_change_taken_as_resolved": "0.65 eV"}, "hole barrier": {"bar": "missed, with an error in a change of substrate of 0.80 eV, against a bar of 0.40 and 1.71 for predicting no change", "least_change_taken_as_resolved": "0.8 eV"}}, "failed": {"a barrier's change between two metals on one substrate": "an error of 0.44 eV, against a bar of 0.40 and 0.38 for predicting no change", "work of separation": "an error in a change of 1.04 J/m², against a bar of 0.45 and 0.54 for predicting no change"}}, "known_limit": "Against measurements of liquid metals on crystals with a gap, this method's works of separation did worse than predicting no change. They are those of ideal, clean faces, and can be many times the measured ones, above all on diamond, SiC and nitrides. Our DFT code often warns that a k-mesh, which is shifted off Γ, lacks the crystal's symmetry. For 107 bulk crystals with that warning, the HSE06 gaps were within 0.1 eV of VASP's. Its effect on the slabs is untested.", "warnings": ["Nothing tests how far the two crystals would react in time, or whether this interface could be grown. Other faces, endings or oxygen contents can give very different values."], "caution": "Some of these results are doubtful; see the notes after them.", "substrate": {"formula": "GaSb", "space_group": "F-43m", "lattice_lengths_A": [6.11, 6.11, 6.11], "face": "(110)", "cells_in_the_ending": 1, "outer_planes_before_relaxing": "GaSb, GaSb at 2.2 Å", "on_the_relaxed_bare_face": "each element's outermost atom lies at a depth of 0.0 Å for Sb and 0.8 Å for Ga", "hse06_gap_eV": 0.61, "r2scan_rvv10_gap_without_spin_orbit_coupling_eV": 0.49, "spin_orbit_coupling_included": true, "bare_ionisation_energy_eV": 4.56, "bare_electron_affinity_eV": 3.94}, "film": {"formula": "C", "space_group": "P6_3/mmc", "lattice_lengths_A": [2.456, 2.456, 6.64], "face": "(0001)", "cells_in_the_ending": 1, "outer_planes_before_relaxing": "C₂, C₂ at 3.3 Å", "note": "The lattice lengths are the unstrained crystal's, and the bare levels the strained film's.", "bare_work_function_eV": 4.34}, "fit": "10 cells of C(0001) on 2 of GaSb(110), with [1-100] along [1-10], in 52.8 Å² and 124 atoms; the film is strained by +1.6% and −0.5% in the plane and +0.3% along its normal", "values": {"electron_barrier_eV": 0.58, "hole_barrier_eV": 0.03, "work_of_separation_J_per_m2": 0.22, "shortest_distance_across_A": 3.69, "interface_dipole_eV": -0.19}, "standard_errors": {"electron_barrier_eV": 0.19, "hole_barrier_eV": 0.19, "interface_dipole_eV": 0.19}, "definitions": {"electron_barrier_eV": "The substrate's conduction edge less the Fermi level.", "hole_barrier_eV": "The Fermi level less the substrate's valence edge.", "work_of_separation_J_per_m2": "The energy to part the interface into two relaxed slabs, with the film still strained.", "shortest_distance_across_A": "The shortest distance between an atom of the substrate and one of the film.", "interface_dipole_eV": "How far joining raises the film's levels against the substrate's, from where a common vacuum level puts them.", "standard_errors": "Rough allowances for tied endings, a field in a slab, charge in r²SCAN's bands or a semimetal's gap on the k-mesh. They aren't statistical, and leave out the method's own error."}, "search": ["the learned potential PET-MAD, with D3's dispersion, relaxed 32 placings, and has a work of separation of 0.13 J/m² for this one", "GaSb ends, before relaxing and in one cell of its face, in GaSb, GaSb at 2.2 Å", "C ends, before relaxing and in one cell of its face, in C₂, C₂ at 3.3 Å"], "other_endings": [], "bonding": "shortest distance across 3.69 Å (C–Sb, the film's atom first); contacts within 1.17 times their covalent radii and 0.7 Å of both atoms' shortest: none", "structure": {"cell_A": [[4.32, 0.0, 0.0], [0.0, 12.219, 0.0], [0.0, 0.0, 50.4]], "symbols": "Ga Sb Ga Sb Ga Sb Ga Sb Ga Sb Ga Sb Ga Sb Ga Sb Ga Sb Ga Sb Ga Sb Ga Sb Ga Sb Ga Sb Ga Sb Ga Sb Ga Sb Ga Sb Ga Sb Ga Sb Ga Sb Ga Sb C C C C C C C C C C C C C C C C C C C C C C C C C C C C C C C C C C C C C C C C C C C C C C C C C C C C C C C C C C C C C C C C C C C C C C C C C C C C C C C C", "substrate_atoms": 44, "positions_from_the_learned_potential_A": [[4.31, 0.46, 7.86], [2.15, 1.74, 7.08], [2.16, 3.03, 9.42], [0.0, 4.57, 9.54], [0.0, 0.01, 11.69], [2.16, 1.55, 11.65], [2.16, 3.05, 13.83], [0.0, 4.58, 13.83], [0.0, 0.0, 15.99], [2.16, 1.53, 15.99], [2.16, 3.05, 18.15], [0.0, 4.58, 18.15], [0.0, 0.0, 20.31], [2.16, 1.53, 20.31], [2.16, 3.05, 22.47], [0.0, 4.58, 22.47], [4.31, 0.01, 24.62], [2.15, 1.55, 24.65], [2.14, 3.01, 26.89], [4.31, 4.56, 26.76], [4.29, 0.45, 28.44], [2.13, 1.71, 29.22], [4.31, 6.57, 7.86], [2.15, 7.85, 7.08], [2.16, 9.14, 9.42], [0.0, 10.68, 9.54], [0.0, 6.12, 11.69], [2.16, 7.66, 11.65], [2.16, 9.16, 13.83], [0.0, 10.69, 13.83], [0.0, 6.11, 15.99], [2.16, 7.64, 15.99], [2.16, 9.16, 18.15], [0.0, 10.69, 18.15], [0.0, 6.11, 20.31], [2.16, 7.64, 20.31], [2.16, 9.16, 22.47], [0.0, 10.69, 22.47], [4.31, 6.12, 24.62], [2.15, 7.66, 24.65], [2.14, 9.13, 26.89], [4.3, 10.67, 26.76], [4.3, 6.55, 28.44], [2.14, 7.82, 29.21], [0.53, 8.93, 43.32], [1.96, 8.93, 43.32], [0.59, 8.94, 39.82], [1.31, 10.16, 39.82], [0.55, 8.94, 36.34], [1.99, 8.94, 36.34], [0.6, 8.93, 32.92], [1.32, 10.15, 32.91], [0.53, 11.37, 43.32], [1.96, 11.37, 43.32], [0.59, 11.38, 39.82], [1.31, 0.39, 39.82], [0.55, 11.39, 36.34], [1.99, 11.39, 36.34], [0.6, 11.38, 32.9], [1.32, 0.38, 32.9], [2.69, 10.15, 43.32], [4.12, 10.15, 43.32], [2.75, 10.16, 39.82], [3.47, 11.38, 39.82], [2.71, 10.16, 36.34], [4.15, 10.16, 36.34], [2.76, 10.15, 32.91], [3.48, 11.38, 32.9], [0.53, 1.6, 43.32], [1.96, 1.6, 43.32], [0.59, 1.61, 39.82], [1.31, 2.83, 39.82], [0.55, 1.61, 36.34], [1.99, 1.61, 36.33], [0.6, 1.6, 32.89], [1.32, 2.82, 32.89], [2.69, 0.38, 43.32], [4.12, 0.38, 43.32], [2.75, 0.39, 39.82], [3.47, 1.61, 39.82], [2.71, 0.39, 36.34], [4.15, 0.39, 36.34], [2.76, 0.38, 32.9], [3.48, 1.6, 32.89], [0.53, 4.04, 43.32], [1.96, 4.04, 43.32], [0.59, 4.05, 39.82], [1.31, 5.27, 39.82], [0.55, 4.06, 36.34], [1.99, 4.06, 36.34], [0.6, 4.04, 32.88], [1.32, 5.27, 32.89], [2.69, 2.82, 43.32], [4.12, 2.82, 43.32], [2.75, 2.83, 39.82], [3.47, 4.05, 39.82], [2.71, 2.83, 36.34], [4.15, 2.83, 36.34], [2.76, 2.82, 32.89], [3.48, 4.05, 32.88], [0.53, 6.49, 43.32], [1.96, 6.49, 43.32], [0.59, 6.5, 39.82], [1.31, 7.72, 39.82], [0.55, 6.5, 36.34], [1.99, 6.5, 36.34], [0.6, 6.49, 32.91], [1.32, 7.71, 32.92], [2.69, 5.26, 43.32], [4.12, 5.26, 43.32], [2.75, 5.27, 39.82], [3.47, 6.5, 39.82], [2.71, 5.28, 36.34], [4.15, 5.28, 36.34], [2.76, 5.27, 32.89], [3.48, 6.49, 32.91], [2.69, 7.71, 43.32], [4.12, 7.71, 43.32], [2.75, 7.72, 39.82], [3.47, 8.94, 39.82], [2.71, 7.72, 36.34], [4.15, 7.72, 36.34], [2.76, 7.71, 32.92], [3.48, 8.93, 32.92]], "relaxed_positions_A": [[4.31, 0.46, 7.86], [2.15, 1.74, 7.08], [2.16, 3.03, 9.42], [0.0, 4.57, 9.54], [0.0, 0.01, 11.69], [2.16, 1.55, 11.65], [2.16, 3.05, 13.83], [0.0, 4.58, 13.83], [0.0, 0.0, 15.99], [2.16, 1.53, 15.99], [2.16, 3.05, 18.15], [0.0, 4.58, 18.15], [0.0, 0.0, 20.31], [2.16, 1.53, 20.31], [2.16, 3.05, 22.47], [0.0, 4.58, 22.47], [4.32, 0.01, 24.62], [2.16, 1.55, 24.66], [2.16, 3.02, 26.9], [4.32, 4.56, 26.79], [4.32, 0.43, 28.49], [2.15, 1.73, 29.25], [4.31, 6.57, 7.86], [2.15, 7.85, 7.08], [2.16, 9.14, 9.42], [0.0, 10.68, 9.54], [0.0, 6.12, 11.69], [2.16, 7.66, 11.65], [2.16, 9.16, 13.83], [0.0, 10.69, 13.83], [0.0, 6.11, 15.99], [2.16, 7.64, 15.99], [2.16, 9.16, 18.15], [0.0, 10.69, 18.15], [0.0, 6.11, 20.31], [2.16, 7.64, 20.31], [2.16, 9.16, 22.47], [0.0, 10.69, 22.47], [4.32, 6.12, 24.63], [2.16, 7.66, 24.66], [2.16, 9.12, 26.89], [4.32, 10.67, 26.78], [4.32, 6.55, 28.5], [2.15, 7.86, 29.26], [0.41, 8.92, 43.15], [1.85, 8.92, 43.15], [0.47, 8.93, 39.64], [1.19, 10.15, 39.64], [0.58, 8.93, 36.28], [2.01, 8.93, 36.28], [0.57, 8.93, 32.89], [1.3, 10.15, 32.88], [0.41, 11.37, 43.15], [1.85, 11.37, 43.15], [0.47, 11.38, 39.64], [1.19, 0.38, 39.64], [0.58, 11.38, 36.28], [2.02, 11.37, 36.28], [0.57, 11.37, 32.87], [1.29, 0.37, 32.88], [2.57, 10.15, 43.15], [4.01, 10.15, 43.15], [2.63, 10.15, 39.64], [3.35, 11.38, 39.64], [2.74, 10.15, 36.28], [4.18, 10.15, 36.28], [2.73, 10.15, 32.88], [3.46, 11.37, 32.87], [0.41, 1.59, 43.15], [1.85, 1.59, 43.15], [0.47, 1.6, 39.64], [1.19, 2.82, 39.64], [0.58, 1.6, 36.28], [2.01, 1.6, 36.28], [0.57, 1.6, 32.89], [1.3, 2.82, 32.89], [2.57, 0.37, 43.15], [4.01, 0.37, 43.15], [2.63, 0.38, 39.64], [3.35, 1.6, 39.64], [2.74, 0.38, 36.28], [4.17, 0.38, 36.28], [2.73, 0.37, 32.88], [3.46, 1.59, 32.89], [0.41, 4.04, 43.15], [1.85, 4.04, 43.15], [0.47, 4.04, 39.64], [1.19, 5.27, 39.64], [0.58, 4.04, 36.28], [2.01, 4.04, 36.28], [0.58, 4.04, 32.89], [1.3, 5.26, 32.88], [2.57, 2.81, 43.15], [4.01, 2.81, 43.15], [2.63, 2.82, 39.64], [3.35, 4.04, 39.64], [2.74, 2.82, 36.28], [4.17, 2.82, 36.28], [2.74, 2.82, 32.89], [3.46, 4.04, 32.88], [0.41, 6.48, 43.15], [1.85, 6.48, 43.15], [0.47, 6.49, 39.64], [1.19, 7.71, 39.64], [0.58, 6.49, 36.28], [2.02, 6.49, 36.28], [0.58, 6.48, 32.89], [1.3, 7.71, 32.9], [2.57, 5.26, 43.15], [4.01, 5.26, 43.15], [2.63, 5.27, 39.64], [3.35, 6.49, 39.64], [2.74, 5.26, 36.28], [4.17, 5.27, 36.28], [2.74, 5.26, 32.88], [3.46, 6.48, 32.89], [2.57, 7.7, 43.15], [4.01, 7.7, 43.15], [2.63, 7.71, 39.64], [3.35, 8.93, 39.64], [2.74, 7.71, 36.28], [4.18, 7.71, 36.28], [2.73, 7.7, 32.9], [3.45, 8.92, 32.89]], "largest_force_eV_per_A": 0.216}, "notes_on_the_results": {"warnings": ["C has few states at its Fermi level, which its faces, strain or doping can therefore move, and it's calculated without spin–orbit coupling. On this k-mesh its slab shows a gap of 0.37 eV, within which that level is unsure, and the standard errors allow half of it."]}, "run_times": ["structure search with the learned potential PET-MAD and D3 (124 atoms): 502 s on 16 vCPUs (AMD EPYC).", "r²SCAN+rVV10 potentials and edges of a bulk crystal in our DFT code (2 atoms): 4 s on 16 vCPUs (AMD EPYC).", "HSE06 band edges of a bulk crystal in our DFT code (2 atoms): 8 s on 16 vCPUs (AMD EPYC).", "r²SCAN+rVV10 relaxation of a slab in our DFT code, 3 runs (44 to 124 atoms): 26 to 744 s each on 16 vCPUs (Intel Xeon).", "r²SCAN+rVV10 single point of a slab in our DFT code (124 atoms): 491 s on 60 vCPUs (Intel Xeon).", "r²SCAN+rVV10 single point of a slab in our DFT code, 2 runs (44 to 80 atoms): 116 to 437 s each on 16 vCPUs (Intel Xeon)."]}